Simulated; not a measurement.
{"material": "Fm-3m TiN(100) on Pbam PbZrO₃(001)", "family": "metals on semiconductors and insulators", "design": {"substrate": "PbZrO3", "film": "TiN", "fit": 1}, "method": "One abrupt interface between two stoichiometric slabs in vacuum, at 0 K, with the film strained to the substrate. Indices are on the axes of each space group's standard setting. Each crystal was relaxed beforehand in r²SCAN+rVV10 in VASP. The learned potential PET-MAD ranked its faces and endings, and with D3 chose the arrangement, and but for magnetic metals and some other magnets set the film's thinning and inner displacements and each slab's far face, which DFT holds as they are. r²SCAN+rVV10 in our DFT code (PAW, 480 eV, dipole correction) relaxed up to 6 Å on each side of the interface, and the same atoms of each slab alone, for up to three pairs of endings. The values are those of the pair with the highest work of separation less the cost of its two cuts, which is the potential's less what the bare slabs gain in DFT. Band edges are those of the unstrained bulk crystals in HSE06, plus any spin–orbit shift from r²SCAN in VASP, lined up by the atoms' potentials in each slab's middle, and followed to the interface along any field there.", "check_against_measurements": {"summary": "The barriers were compared with published measurements on 249 pairs, whatever face was measured and with a pair's two barriers related by its measured gap, and were 0.45 eV off for electrons and 0.53 for holes (root mean square), with the largest misses on wide gaps. Their differences between two substrates under one metal beat predicting none, though for electrons only narrowly without the gaps of over 5 eV, but those between two metals on one substrate didn't: they were 0.44 eV off against 0.38, though 70% of those measured at 0.2 eV or more had the right sign. The works were compared with those of 62 pairs, mostly from liquid drops on ceramics or glass and then raised by 28% (the median by which the solid metals' calculated surface energies exceed their liquids' measured surface tensions), and were 0.76 J/m² too high on average, most of all on nitrides, SiC and diamond, and their differences were worse than predicting none (1.04 against 0.54 J/m²). The dipole is unchecked. Where two metals' barriers were calculated to differ by 0.65 eV or more, the measured difference was typically a third of that, so a ranking of metals is the calculation's, and may not hold in real contacts. The 25 electron barriers that were calculated at 0.6 eV or less, with 1.5 eV or more for holes, were 0.5 eV too low on average. About a fifth of the library was added after this comparison: most of its magnets, ordered alloys and semimetals, every crystal of over 24 atoms, and those with Pr, Nd or a noble gas. Eleven electron barriers with those metals, seven of them Cr's, were then 0.77 eV off, or 0.43 without Cr on BN, which was 2.2 eV too low. Three more were stopped unfinished.", "properties": {"electron barrier": {"bar": "missed, with an error in a change of substrate of 0.63 eV, against a bar of 0.40 and 1.31 for predicting no change", "least_change_taken_as_resolved": "0.65 eV"}, "hole barrier": {"bar": "missed, with an error in a change of substrate of 0.80 eV, against a bar of 0.40 and 1.71 for predicting no change", "least_change_taken_as_resolved": "0.8 eV"}}, "failed": {"a barrier's change between two metals on one substrate": "an error of 0.44 eV, against a bar of 0.40 and 0.38 for predicting no change", "work of separation": "an error in a change of 1.04 J/m², against a bar of 0.45 and 0.54 for predicting no change"}}, "known_limit": "Against measurements of liquid metals on crystals with a gap, this method's works of separation did worse than predicting no change. They are those of ideal, clean faces, and can be many times the measured ones, above all on diamond, SiC and nitrides.", "warnings": ["Only those faces of PbZrO₃ that have small cells were tried, so it may have one of lower energy.", "Nothing tests how far the two crystals would react in time, or whether this interface could be grown. Other faces, endings or oxygen contents can give very different values."], "substrate": {"formula": "PbZrO3", "space_group": "Pbam", "lattice_lengths_A": [5.88, 11.804, 8.193], "face": "(001)", "cells_in_the_ending": 1, "outer_planes_before_relaxing": "O₄, Zr₄O₄ at 0.5 Å, Pb₄O₄ at 2.4 Å", "on_the_relaxed_bare_face": "each element's outermost atom lies at a depth of 0.0 Å for O, 0.4 Å for Zr and 2.2 Å for Pb", "hse06_gap_eV": 3.53, "r2scan_rvv10_gap_without_spin_orbit_coupling_eV": 3.12, "spin_orbit_coupling_included": true, "bare_ionisation_energy_eV": 5.81, "bare_electron_affinity_eV": 2.28}, "film": {"formula": "TiN", "space_group": "Fm-3m", "lattice_lengths_A": [4.233, 4.233, 4.233], "face": "(100)", "cells_in_the_ending": 1, "outer_planes_before_relaxing": "TiN, TiN at 2.1 Å", "on_the_relaxed_bare_face": "each element's outermost atom lies at a depth of 0.0 Å for N and 0.2 Å for Ti", "note": "The lattice lengths are the unstrained crystal's, and the bare levels the strained film's.", "bare_work_function_eV": 2.79}, "fit": "8 cells of TiN(100) on 1 of PbZrO₃(001), with [011] along [100], in 69.4 Å² and 216 atoms; the film is strained by −1.4% and −1.8% in the plane and +0.8% along its normal", "values": {"electron_barrier_eV": 0.15, "hole_barrier_eV": 3.38, "work_of_separation_J_per_m2": 2.45, "shortest_distance_across_A": 2.07, "interface_dipole_eV": 0.36}, "standard_errors": {"work_of_separation_J_per_m2": 0.01, "electron_barrier_eV": 0.06, "hole_barrier_eV": 0.06, "interface_dipole_eV": 0.08, "shortest_distance_across_A": 0.01}, "definitions": {"electron_barrier_eV": "The substrate's conduction edge less the Fermi level.", "hole_barrier_eV": "The Fermi level less the substrate's valence edge.", "work_of_separation_J_per_m2": "The energy to part the interface into two relaxed slabs, with the film still strained.", "shortest_distance_across_A": "The shortest distance between an atom of the substrate and one of the film.", "interface_dipole_eV": "How far joining raises the film's levels against the substrate's, from where a common vacuum level puts them.", "standard_errors": "Rough allowances for tied endings, a field in a slab, charge in r²SCAN's bands or a semimetal's gap on the k-mesh. They aren't statistical, and leave out the method's own error."}, "search": ["the learned potential PET-MAD, with D3's dispersion, relaxed 30 placings of 3 pairs of endings, and has a work of separation of 2.49 J/m² for this one", "PbZrO₃ ends, before relaxing and in one cell of its face, in O₄, Zr₄O₄ at 0.5 Å, Pb₄O₄ at 2.4 Å", "TiN ends, before relaxing and in one cell of its face, in TiN, TiN at 2.1 Å"], "other_endings": ["in the same DFT with PbZrO₃ ending in Zr₄O₄, O₄ at 0.5 Å, Pb₄O₄ at 2.3 Å, which ranks 0.03 J/m² behind: electron barrier 0.04 eV, hole barrier 3.49 eV, dipole +0.53 eV and work of separation 2.42 J/m², with a bare ionisation energy of 5.76 eV for PbZrO₃ and Ti–O nearest across (its joined cell's furthest atom, of O, moved 0.41 Å; less sure, for a field in a slab)", "in the same DFT with PbZrO₃ ending in Pb₄O₄, Zr₄O₄ at 1.9 Å, O₄ at 2.3 Å, which ranks 1.50 J/m² behind: electron barrier 0.08 eV, hole barrier 3.46 eV, dipole +0.88 eV and work of separation 0.95 J/m², with a bare ionisation energy of 5.37 eV for PbZrO₃ and Ti–O nearest across (its joined cell's furthest atom, of O, moved 0.72 Å)", "another pair of endings ties with the first, in this ranking or in the potential's alone, so its values could have come first"], "bonding": "shortest distance across 2.07 Å (Ti–O, the film's atom first); contacts within 1.17 times their covalent radii and 0.7 Å of both atoms' shortest: Ti–O 11.5 per nm² at 2.07–2.25 Å, N–Zr 5.8 per nm² at 2.19 Å", "structure": {"cell_A": [[5.88, 0.0, 0.0], [0.0, 11.804, 0.0], [0.0, 0.0, 50.4]], "symbols": "Pb Pb Pb Pb O O O O O O O O Zr Zr Zr Zr O O O O Pb Pb Pb Pb O O O O O O O O Zr Zr Zr Zr O O O O Pb Pb Pb Pb O O O O O O O O Zr Zr Zr Zr O O O O Pb Pb Pb Pb O O O O O O O O Zr Zr Zr Zr O O O O Pb Pb Pb Pb O O O O O O O O Zr Zr Zr Zr O O O O Pb Pb Pb Pb O O O O O O O O Zr Zr Zr Zr O O O O Ti N Ti N Ti N Ti N Ti N Ti N Ti N Ti N Ti N Ti N Ti N Ti N Ti N Ti N Ti N Ti N Ti N Ti N Ti N Ti N Ti N Ti N Ti N Ti N Ti N Ti N Ti N Ti N Ti N Ti N Ti N Ti N Ti N Ti N Ti N Ti N Ti N Ti N Ti N Ti N Ti N Ti N Ti N Ti N Ti N Ti N Ti N Ti N", "substrate_atoms": 120, "positions_from_the_learned_potential_A": [[0.82, 1.59, 7.31], [4.79, 10.03, 7.65], [3.76, 4.32, 7.31], [1.85, 7.67, 7.66], [1.24, 9.85, 7.62], [4.61, 2.26, 7.78], [4.18, 7.85, 7.62], [1.67, 3.64, 7.78], [0.28, 0.32, 9.21], [3.23, 5.58, 9.21], [0.26, 6.09, 9.45], [3.19, 11.62, 9.44], [4.49, 7.27, 9.58], [1.43, 4.41, 9.72], [4.36, 1.49, 9.72], [1.54, 10.44, 9.58], [5.47, 9.19, 9.72], [0.03, 3.01, 10.22], [2.97, 2.89, 10.22], [2.53, 8.52, 9.72], [1.24, 1.54, 11.7], [4.63, 10.25, 11.72], [4.18, 4.36, 11.7], [1.69, 7.46, 11.71], [1.18, 10.56, 11.64], [4.71, 1.02, 11.73], [4.12, 7.15, 11.65], [1.77, 4.88, 11.73], [0.18, 2.82, 13.49], [5.7, 8.99, 13.49], [2.76, 8.72, 13.49], [3.12, 3.09, 13.49], [1.42, 4.43, 13.75], [4.46, 7.37, 13.75], [1.52, 10.34, 13.75], [4.36, 1.47, 13.75], [0.0, 5.9, 13.93], [2.94, 0.0, 13.93], [0.0, 0.0, 14.14], [2.94, 5.9, 14.14], [1.19, 1.45, 15.8], [4.69, 10.35, 15.8], [4.13, 4.45, 15.8], [1.75, 7.35, 15.8], [1.32, 9.95, 15.8], [4.56, 1.86, 15.8], [4.26, 7.76, 15.8], [1.62, 4.04, 15.8], [0.0, 0.0, 17.46], [2.94, 5.9, 17.46], [0.0, 5.9, 17.66], [2.94, 0.0, 17.66], [4.46, 7.37, 17.84], [1.42, 4.43, 17.84], [4.36, 1.47, 17.84], [1.52, 10.34, 17.84], [5.7, 8.99, 18.11], [0.18, 2.82, 18.11], [3.12, 3.09, 18.11], [2.76, 8.72, 18.11], [1.23, 1.52, 19.89], [4.65, 10.28, 19.89], [4.17, 4.38, 19.89], [1.71, 7.42, 19.89], [1.18, 10.69, 19.89], [4.7, 1.11, 19.89], [4.12, 7.01, 19.89], [1.76, 4.79, 19.89], [0.18, 2.82, 21.68], [5.7, 8.99, 21.68], [2.76, 8.72, 21.68], [3.12, 3.09, 21.68], [1.42, 4.43, 21.95], [4.46, 7.37, 21.95], [1.52, 10.34, 21.95], [4.36, 1.47, 21.95], [0.0, 5.9, 22.13], [2.94, 0.0, 22.13], [0.0, 0.0, 22.33], [2.94, 5.9, 22.33], [1.19, 1.45, 23.99], [4.69, 10.35, 23.99], [4.13, 4.45, 23.99], [1.75, 7.35, 23.99], [1.32, 9.95, 23.99], [4.56, 1.86, 23.99], [4.26, 7.76, 23.99], [1.62, 4.04, 23.99], [0.0, 0.0, 25.65], [2.94, 5.9, 25.65], [0.0, 5.9, 26.01], [2.94, 11.8, 26.0], [4.45, 7.4, 26.01], [1.43, 4.41, 26.01], [4.37, 1.5, 26.01], [1.51, 10.31, 26.01], [5.69, 9.0, 26.33], [0.19, 2.81, 26.33], [3.13, 3.09, 26.33], [2.74, 8.71, 26.33], [1.25, 1.43, 28.1], [4.64, 10.38, 28.1], [4.19, 4.48, 28.1], [1.69, 7.33, 28.09], [1.15, 10.67, 28.08], [4.73, 1.12, 28.08], [4.09, 7.04, 28.08], [1.79, 4.77, 28.08], [0.04, 2.92, 30.2], [5.85, 8.88, 30.2], [2.9, 8.82, 30.21], [2.98, 2.98, 30.2], [1.45, 4.44, 30.1], [4.43, 7.36, 30.1], [1.49, 10.34, 30.1], [4.39, 1.46, 30.1], [0.0, 5.9, 30.28], [2.94, 11.8, 30.28], [0.0, 11.8, 30.35], [2.94, 5.9, 30.36], [1.47, 7.37, 42.89], [0.0, 8.85, 43.09], [0.0, 8.85, 40.87], [1.47, 7.37, 40.89], [1.47, 7.38, 38.78], [0.01, 8.85, 38.75], [0.0, 8.85, 36.61], [1.47, 7.37, 36.67], [1.47, 7.37, 34.53], [0.0, 8.85, 34.51], [5.88, 8.86, 32.43], [1.47, 7.38, 32.43], [1.47, 4.42, 42.89], [0.0, 5.9, 43.09], [0.0, 5.9, 40.87], [1.47, 4.42, 40.89], [1.47, 4.42, 38.78], [0.01, 5.9, 38.75], [0.0, 5.9, 36.62], [1.47, 4.42, 36.64], [1.47, 4.42, 34.48], [0.0, 5.9, 34.52], [0.0, 5.9, 32.43], [1.47, 4.42, 32.33], [1.47, 1.47, 42.89], [0.0, 2.95, 43.09], [0.0, 2.95, 40.87], [1.47, 1.47, 40.89], [1.47, 1.47, 38.78], [0.01, 2.95, 38.75], [0.0, 2.95, 36.61], [1.47, 1.47, 36.67], [1.47, 1.47, 34.53], [0.0, 2.94, 34.51], [0.01, 2.94, 32.43], [1.48, 1.48, 32.43], [1.47, 10.32, 42.89], [0.0, 11.8, 43.09], [0.0, 11.8, 40.87], [1.47, 10.32, 40.89], [1.47, 10.33, 38.78], [0.01, 11.8, 38.75], [0.0, 11.8, 36.62], [1.47, 10.32, 36.64], [1.47, 10.32, 34.48], [0.0, 11.8, 34.52], [0.0, 11.8, 32.42], [1.47, 10.32, 32.33], [4.41, 7.37, 42.89], [2.94, 8.85, 43.09], [2.94, 8.85, 40.87], [4.41, 7.37, 40.89], [4.41, 7.38, 38.78], [2.95, 8.85, 38.75], [2.94, 8.85, 36.62], [4.41, 7.37, 36.64], [4.41, 7.38, 34.48], [2.94, 8.85, 34.51], [2.94, 8.85, 32.42], [4.41, 7.38, 32.33], [4.41, 4.42, 42.89], [2.94, 5.9, 43.09], [2.94, 5.9, 40.87], [4.41, 4.42, 40.89], [4.41, 4.42, 38.78], [2.95, 5.9, 38.75], [2.94, 5.9, 36.62], [4.41, 4.42, 36.67], [4.42, 4.42, 34.53], [2.94, 5.9, 34.52], [2.94, 5.9, 32.42], [4.42, 4.42, 32.43], [4.41, 1.47, 42.89], [2.94, 2.95, 43.09], [2.94, 2.95, 40.87], [4.41, 1.47, 40.89], [4.41, 1.47, 38.78], [2.95, 2.95, 38.75], [2.94, 2.95, 36.62], [4.42, 1.47, 36.64], [4.41, 1.47, 34.48], [2.94, 2.95, 34.51], [2.95, 2.95, 32.43], [4.41, 1.48, 32.33], [4.41, 10.32, 42.89], [2.94, 11.8, 43.09], [2.94, 11.8, 40.87], [4.41, 10.32, 40.89], [4.41, 10.33, 38.78], [2.95, 11.8, 38.75], [2.94, 11.8, 36.62], [4.41, 10.32, 36.67], [4.41, 10.32, 34.53], [2.94, 11.8, 34.52], [2.94, 11.8, 32.43], [4.41, 10.32, 32.43]], "relaxed_positions_A": [[0.82, 1.59, 7.31], [4.79, 10.03, 7.65], [3.76, 4.32, 7.31], [1.85, 7.67, 7.66], [1.24, 9.85, 7.62], [4.61, 2.26, 7.78], [4.18, 7.85, 7.62], [1.67, 3.64, 7.78], [0.28, 0.32, 9.21], [3.23, 5.58, 9.21], [0.26, 6.09, 9.45], [3.19, 11.62, 9.44], [4.49, 7.27, 9.58], [1.43, 4.41, 9.72], [4.36, 1.49, 9.72], [1.54, 10.44, 9.58], [5.47, 9.19, 9.72], [0.03, 3.01, 10.22], [2.97, 2.89, 10.22], [2.53, 8.52, 9.72], [1.24, 1.54, 11.7], [4.63, 10.25, 11.72], [4.18, 4.36, 11.7], [1.69, 7.46, 11.71], [1.18, 10.56, 11.64], [4.71, 1.02, 11.73], [4.12, 7.15, 11.65], [1.77, 4.88, 11.73], [0.18, 2.82, 13.49], [5.7, 8.99, 13.49], [2.76, 8.72, 13.49], [3.12, 3.09, 13.49], [1.42, 4.43, 13.75], [4.46, 7.37, 13.75], [1.52, 10.34, 13.75], [4.36, 1.47, 13.75], [0.0, 5.9, 13.93], [2.94, 0.0, 13.93], [0.0, 0.0, 14.14], [2.94, 5.9, 14.14], [1.19, 1.45, 15.8], [4.69, 10.35, 15.8], [4.13, 4.45, 15.8], [1.75, 7.35, 15.8], [1.32, 9.95, 15.8], [4.56, 1.86, 15.8], [4.26, 7.76, 15.8], [1.62, 4.04, 15.8], [0.0, 0.0, 17.46], [2.94, 5.9, 17.46], [0.0, 5.9, 17.66], [2.94, 0.0, 17.66], [4.46, 7.37, 17.84], [1.42, 4.43, 17.84], [4.36, 1.47, 17.84], [1.52, 10.34, 17.84], [5.7, 8.99, 18.11], [0.18, 2.82, 18.11], [3.12, 3.09, 18.11], [2.76, 8.72, 18.11], [1.23, 1.52, 19.89], [4.65, 10.28, 19.89], [4.17, 4.38, 19.89], [1.71, 7.42, 19.89], [1.18, 10.69, 19.89], [4.7, 1.11, 19.89], [4.12, 7.01, 19.89], [1.76, 4.79, 19.89], [0.18, 2.82, 21.68], [5.7, 8.99, 21.68], [2.76, 8.72, 21.68], [3.12, 3.09, 21.68], [1.42, 4.43, 21.95], [4.46, 7.37, 21.95], [1.52, 10.34, 21.95], [4.36, 1.47, 21.95], [0.0, 5.9, 22.13], [2.94, 0.0, 22.13], [0.0, 0.0, 22.33], [2.94, 5.9, 22.33], [1.19, 1.45, 23.99], [4.69, 10.35, 23.99], [4.13, 4.45, 23.99], [1.75, 7.35, 23.99], [1.32, 9.95, 23.99], [4.56, 1.86, 23.99], [4.26, 7.76, 23.99], [1.62, 4.04, 23.99], [0.0, 0.0, 25.65], [2.94, 5.9, 25.65], [0.0, 5.9, 25.95], [2.94, 11.8, 25.95], [4.45, 7.39, 26.03], [1.43, 4.41, 26.03], [4.37, 1.49, 26.03], [1.51, 10.31, 26.03], [5.66, 9.02, 26.3], [0.22, 2.78, 26.3], [3.17, 3.12, 26.3], [2.72, 8.68, 26.3], [1.23, 1.43, 28.17], [4.65, 10.37, 28.17], [4.17, 4.47, 28.17], [1.71, 7.33, 28.17], [1.16, 10.68, 28.08], [4.72, 1.12, 28.08], [4.1, 7.02, 28.08], [1.78, 4.78, 28.08], [0.04, 2.91, 30.14], [5.84, 8.89, 30.14], [2.9, 8.81, 30.14], [2.98, 2.99, 30.14], [1.45, 4.43, 30.14], [4.43, 7.37, 30.14], [1.49, 10.34, 30.14], [4.39, 1.47, 30.14], [0.0, 5.9, 30.25], [2.94, 11.8, 30.25], [0.0, 11.8, 30.32], [2.94, 5.9, 30.32], [1.47, 7.37, 42.89], [0.0, 8.85, 43.09], [-0.0, 8.85, 40.87], [1.47, 7.37, 40.9], [1.47, 7.38, 38.79], [0.0, 8.85, 38.75], [0.0, 8.85, 36.62], [1.47, 7.38, 36.67], [1.47, 7.37, 34.56], [-0.0, 8.85, 34.5], [5.88, 8.86, 32.39], [1.47, 7.38, 32.44], [1.47, 4.42, 42.89], [0.0, 5.9, 43.09], [-0.0, 5.9, 40.87], [1.47, 4.42, 40.9], [1.47, 4.43, 38.79], [0.0, 5.9, 38.75], [0.0, 5.9, 36.62], [1.47, 4.42, 36.63], [1.47, 4.42, 34.42], [0.0, 5.9, 34.5], [0.0, 5.9, 32.38], [1.47, 4.42, 32.33], [1.47, 1.47, 42.89], [0.0, 2.95, 43.09], [-0.0, 2.95, 40.87], [1.47, 1.47, 40.9], [1.47, 1.47, 38.79], [0.0, 2.95, 38.75], [0.0, 2.95, 36.62], [1.47, 1.47, 36.67], [1.47, 1.47, 34.56], [0.0, 2.95, 34.5], [0.01, 2.94, 32.39], [1.48, 1.48, 32.44], [1.47, 10.32, 42.89], [0.0, 11.8, 43.09], [-0.0, 11.8, 40.87], [1.47, 10.33, 40.9], [1.47, 10.33, 38.79], [0.0, 11.8, 38.75], [0.0, 11.8, 36.62], [1.47, 10.33, 36.63], [1.47, 10.33, 34.42], [0.0, 11.8, 34.5], [0.0, 11.8, 32.39], [1.47, 10.33, 32.33], [4.41, 7.37, 42.89], [2.94, 8.85, 43.09], [2.94, 8.85, 40.87], [4.41, 7.37, 40.9], [4.41, 7.38, 38.79], [2.94, 8.85, 38.75], [2.94, 8.85, 36.62], [4.41, 7.38, 36.63], [4.41, 7.38, 34.42], [2.94, 8.85, 34.5], [2.94, 8.84, 32.39], [4.41, 7.38, 32.33], [4.41, 4.42, 42.89], [2.94, 5.9, 43.09], [2.94, 5.9, 40.87], [4.41, 4.42, 40.9], [4.41, 4.43, 38.79], [2.94, 5.9, 38.75], [2.94, 5.9, 36.62], [4.41, 4.43, 36.67], [4.41, 4.43, 34.56], [2.94, 5.9, 34.5], [2.94, 5.9, 32.39], [4.42, 4.42, 32.44], [4.41, 1.47, 42.89], [2.94, 2.95, 43.09], [2.94, 2.95, 40.87], [4.41, 1.47, 40.9], [4.41, 1.47, 38.79], [2.94, 2.95, 38.75], [2.94, 2.95, 36.62], [4.41, 1.47, 36.63], [4.41, 1.47, 34.42], [2.94, 2.95, 34.5], [2.95, 2.96, 32.39], [4.41, 1.47, 32.33], [4.41, 10.32, 42.89], [2.94, 11.8, 43.09], [2.94, 11.8, 40.87], [4.41, 10.33, 40.9], [4.41, 10.33, 38.79], [2.94, 11.8, 38.75], [2.94, 11.8, 36.62], [4.41, 10.33, 36.67], [4.41, 10.33, 34.56], [2.94, 11.8, 34.5], [2.94, 11.8, 32.38], [4.41, 10.32, 32.44]], "largest_force_eV_per_A": 0.007}, "run_times": ["structure search with the learned potential PET-MAD and D3 (216 atoms): 632 s on 16 vCPUs (AMD EPYC).", "r²SCAN+rVV10 potentials and edges of a bulk crystal in our DFT code (40 atoms): 16 s on 16 vCPUs (Intel Xeon).", "HSE06 band edges of a bulk crystal in our DFT code (40 atoms): 50 s on 60 vCPUs (AMD EPYC).", "r²SCAN+rVV10 relaxation of a slab in our DFT code, 8 runs (96 to 216 atoms): 110 to 2,453 s each on 16 vCPUs (AMD EPYC, Intel Xeon).", "r²SCAN+rVV10 single point of a slab in our DFT code, 3 runs (216 atoms): 282 to 1,000 s each on 60 vCPUs (AMD EPYC, Intel Xeon).", "r²SCAN+rVV10 single point of a slab in our DFT code, 4 runs (96 to 120 atoms): 93 to 218 s each on 16 vCPUs (AMD EPYC)."]}